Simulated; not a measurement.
{"formula": "Ti3TaAl2", "space_group": "P-3m1", "property": "plasma frequency and Fermi velocity", "method": {"name": "r²SCAN", "program": "The DFT code and BoltzTraP2 26.3.1", "known_error": "In our tests on 28 metals, its plasma frequencies missed the measured ones by 13% in the median and were mostly too high, most of all in the magnets Fe and FeSn, at 1.7 and 2.6 times the measured."}, "notes": ["BoltzTraP2 interpolated the bands from 231 irreducible k-points. The sums over the Fermi surface are at 300 K, without spin–orbit coupling. The plasma frequency is Drude's, unscreened. All electrons are taken to have one mean free path λ, which isn't calculated. Correlations that make electrons heavier are left out."], "structure": {"cell": {"a": 4.566, "c": 5.474}, "sites": [["Ti", "1a", 0, 0, 0], ["Ti", "2d", "1/3", "2/3", 0.2686], ["Ta", "1b", 0, 0, 0.5], ["Al", "2d", "1/3", "2/3", 0.7626]], "relaxed_in": "r²SCAN", "starting_structure": "a guess, made by putting other elements into another crystal's structure, and relaxing or resizing it with learned potentials"}, "values": {"plasma_frequency_eV": 2.99, "rms_fermi_velocity_1e5_m_per_s": 2.23, "resistivity_times_mean_free_path_1e-16_ohm_m2": 13.3, "lowest_plasma_frequency_eV": 2.53, "highest_plasma_frequency_eV": 3.73, "resistivity_times_mean_free_path_along_best_axis_1e-16_ohm_m2": 9.04, "resistivity_times_mean_free_path_along_worst_axis_1e-16_ohm_m2": 17.4}, "ground_state": {"method": "r²SCAN", "program": "dft", "energy_above_hull_meV_per_atom": 5, "magnetic_order": "none"}, "notes_on_the_results": {"notes": ["The plasma frequency is 2.53 eV in the ab plane and 3.73 along c, with a root mean square of 2.99. On their own k-mesh, these sums have 1.14 states per eV and atom at the Fermi level.", "The resistivity times λ is 17.4 × 10⁻¹⁶ Ω m² in the ab plane and 9.04 along c, with a harmonic mean of 13.3."]}, "run_times": {"this_property": ["r²SCAN single point with band energies, 3 runs (6 atoms, 525 k-points): from 11 s (bands at 102 k-points) to 17 s (bands at 320 k-points) on 4 vCPUs (AMD EPYC), summing to 42 s.", "BoltzTraP2, band interpolation and Boltzmann transport, 2 runs (6 atoms, 5 bands): 4 s (102 irreducible k-points) and 4 s (231 irreducible k-points) on 4 vCPUs (AMD EPYC).", "Together these used 3.3 vCPU-minutes."]}}